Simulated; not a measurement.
{"material": "R-3 Mo₃Te₄(10-11) on R-3 ZnPtF₆(01-12)", "family": "metals on semiconductors and insulators", "design": {"substrate": "ZnPtF6", "film": "Mo3Te4", "fit": 1}, "method": "One abrupt interface between two stoichiometric slabs in vacuum, at 0 K, with the film strained to the substrate. Indices are on the axes of each space group's standard setting. Each crystal was relaxed beforehand in r²SCAN+rVV10 in VASP. The learned potential PET-MAD ranked its faces and endings, and with D3 chose the arrangement, and but for magnetic metals and some other magnets set the film's thinning and inner displacements and each slab's far face, which DFT holds as they are. r²SCAN+rVV10 in our DFT code (PAW, 480 eV, dipole correction) relaxed up to 6 Å on each side of the interface, and the same atoms of each slab alone, for up to three pairs of endings. The values are those of the pair with the highest work of separation less the cost of its two cuts, which is the potential's less what the bare slabs gain in DFT. Band edges are those of the unstrained bulk crystals in HSE06, plus any spin–orbit shift from r²SCAN in VASP, lined up by the atoms' potentials in each slab's middle, and followed to the interface along any field there.", "check_against_measurements": {"summary": "The barriers were compared with published measurements on 249 pairs, whatever face was measured and with a pair's two barriers related by its measured gap, and were 0.45 eV off for electrons and 0.53 for holes (root mean square), with the largest misses on wide gaps. Their differences between two substrates under one metal beat predicting none, though for electrons only narrowly without the gaps of over 5 eV, but those between two metals on one substrate didn't: they were 0.44 eV off against 0.38, though 70% of those measured at 0.2 eV or more had the right sign. The works were compared with those of 62 pairs, mostly from liquid drops on ceramics or glass and then raised by 28% (the median by which the solid metals' calculated surface energies exceed their liquids' measured surface tensions), and were 0.76 J/m² too high on average, most of all on nitrides, SiC and diamond, and their differences were worse than predicting none (1.04 against 0.54 J/m²). The dipole is unchecked. Where two metals' barriers were calculated to differ by 0.65 eV or more, the measured difference was typically a third of that, so a ranking of metals is the calculation's, and may not hold in real contacts. The 25 electron barriers that were calculated at 0.6 eV or less, with 1.5 eV or more for holes, were 0.5 eV too low on average. About a fifth of the library was added after this comparison: most of its magnets, ordered alloys and semimetals, every crystal of over 24 atoms, and those with Pr, Nd or a noble gas. Eleven electron barriers with those metals, seven of them Cr's, were then 0.77 eV off, or 0.43 without Cr on BN, which was 2.2 eV too low. Three more were stopped unfinished.", "properties": {"electron barrier": {"bar": "missed, with an error in a change of substrate of 0.63 eV, against a bar of 0.40 and 1.31 for predicting no change", "least_change_taken_as_resolved": "0.65 eV"}, "hole barrier": {"bar": "missed, with an error in a change of substrate of 0.80 eV, against a bar of 0.40 and 1.71 for predicting no change", "least_change_taken_as_resolved": "0.8 eV"}}, "failed": {"a barrier's change between two metals on one substrate": "an error of 0.44 eV, against a bar of 0.40 and 0.38 for predicting no change", "work of separation": "an error in a change of 1.04 J/m², against a bar of 0.45 and 0.54 for predicting no change"}}, "known_limit": "Against measurements of liquid metals on crystals with a gap, this method's works of separation did worse than predicting no change. They are those of ideal, clean faces, and can be many times the measured ones, above all on diamond, SiC and nitrides. Our DFT code often warns that a k-mesh, which is shifted off Γ, lacks the crystal's symmetry. For 107 bulk crystals with that warning, the HSE06 gaps were within 0.1 eV of VASP's. Its effect on the slabs is untested.", "warnings": ["Nothing tests how far the two crystals would react in time, or whether this interface could be grown. Other faces, endings or oxygen contents can give very different values."], "caution": "Some of these results are doubtful; see the notes after them.", "substrate": {"formula": "ZnPtF6", "space_group": "R-3", "lattice_lengths_A": [4.885, 4.885, 13.763], "face": "(01-12)", "cells_in_the_ending": 1, "outer_planes_before_relaxing": "F, F₂ at 1.2 Å, ZnPt at 1.8 Å, F₂ at 2.4 Å (the cut goes through a plane of F₂, and leaves it partly filled, with F)", "on_the_relaxed_bare_face": "each element's outermost atom lies at a depth of 0.0 Å for F, 1.7 Å for Pt and 1.9 Å for Zn", "hse06_gap_eV": 4.27, "r2scan_rvv10_gap_without_spin_orbit_coupling_eV": 2.73, "spin_orbit_coupling_included": true, "bare_ionisation_energy_eV": 10.17, "bare_electron_affinity_eV": 5.9}, "film": {"formula": "Mo3Te4", "space_group": "R-3", "lattice_lengths_A": [10.278, 10.278, 11.773], "face": "(10-11)", "cells_in_the_ending": 1, "outer_planes_before_relaxing": "Te, MoTe at 0.8 Å, Te at 1.0 Å, MoTe at 2.0 Å", "on_the_relaxed_bare_face": "each element's outermost atom lies at a depth of 0.0 Å for Te and 1.0 Å for Mo", "note": "The lattice lengths are the unstrained crystal's, and the bare levels the strained film's.", "bare_work_function_eV": 5.17}, "fit": "1 cell of Mo₃Te₄(10-11) on 2 of ZnPtF₆(01-12), with [01-1-1] along [20-2-1], in 52.6 Å² and 108 atoms; the film is strained by +4.8% and −0.7% in the plane and −0.4% along its normal", "values": {"electron_barrier_eV": 0.71, "hole_barrier_eV": 3.56, "work_of_separation_J_per_m2": 0.57, "shortest_distance_across_A": 2.15, "interface_dipole_eV": -1.44}, "standard_errors": {}, "definitions": {"electron_barrier_eV": "The substrate's conduction edge less the Fermi level.", "hole_barrier_eV": "The Fermi level less the substrate's valence edge.", "work_of_separation_J_per_m2": "The energy to part the interface into two relaxed slabs, with the film still strained.", "shortest_distance_across_A": "The shortest distance between an atom of the substrate and one of the film.", "interface_dipole_eV": "How far joining raises the film's levels against the substrate's, from where a common vacuum level puts them."}, "search": ["the learned potential PET-MAD, with D3's dispersion, relaxed 32 placings, and has a work of separation of 0.76 J/m² for this one", "ZnPtF₆ ends, before relaxing and in one cell of its face, in F, F₂ at 1.2 Å, ZnPt at 1.8 Å, F₂ at 2.4 Å (the cut goes through a plane of F₂, and leaves it partly filled, with F)", "Mo₃Te₄ ends, before relaxing and in one cell of its face, in Te, MoTe at 0.8 Å, Te at 1.0 Å, MoTe at 2.0 Å"], "other_endings": [], "bonding": "shortest distance across 2.15 Å (Mo–F, the film's atom first); contacts within 1.17 times their covalent radii and 0.7 Å of both atoms' shortest: Mo–F 1.9 per nm² at 2.15 Å, Te–Zn 1.9 per nm² at 2.96 Å", "structure": {"cell_A": [[4.885, 5.385, 0.0], [-4.885, 5.385, 0.0], [0.0, 0.0, 44.8]], "symbols": "F F F Zn Pt F F F F F F Zn Pt F F F F F F Zn Pt F F F F F F Zn Pt F F F F F F Zn Pt F F F F F F Zn Pt F F F F F F Zn Pt F F F F F F Zn Pt F F F F F F Zn Pt F F F F F F Zn Pt F F F Te Te Mo Te Te Mo Mo Mo Mo Te Te Mo Te Te Te Te Mo Te Te Mo Mo Mo Mo Te Te Mo Te Te", "substrate_atoms": 80, "positions_from_the_learned_potential_A": [[3.17, 4.91, 6.51], [-4.01, 5.69, 7.68], [1.58, 3.0, 7.66], [0.08, 1.94, 8.42], [2.44, 4.66, 8.24], [-1.6, 6.34, 8.79], [-0.87, 9.02, 8.77], [1.68, 4.38, 10.06], [0.84, 1.69, 10.21], [-1.56, 7.8, 11.33], [4.09, 5.15, 11.35], [2.43, 4.13, 11.91], [0.01, 1.43, 11.95], [0.8, 3.12, 12.51], [-3.3, 5.85, 12.53], [-0.79, 6.57, 13.7], [3.23, 3.89, 13.77], [0.85, 4.62, 14.95], [1.64, 1.96, 14.96], [0.0, 0.95, 15.54], [2.44, 3.65, 15.54], [3.24, 5.33, 16.12], [-0.85, 8.06, 16.13], [1.65, 3.4, 17.31], [-4.09, 6.11, 17.37], [-1.59, 6.83, 18.55], [-0.8, 9.56, 18.57], [2.45, 3.16, 19.14], [0.0, 0.47, 19.13], [0.82, 2.14, 19.75], [1.56, 4.87, 19.77], [-0.86, 5.6, 20.87], [-1.63, 8.27, 21.02], [0.95, 3.62, 22.36], [-3.15, 6.3, 22.31], [0.06, 10.68, 22.62], [-2.33, 8.0, 22.84], [3.41, 4.28, 23.44], [-0.76, 6.93, 23.41], [1.88, 2.42, 24.64], [-1.72, 4.91, 6.51], [0.87, 5.69, 7.68], [1.58, 8.38, 7.66], [0.08, 7.33, 8.42], [-2.44, 4.66, 8.24], [3.28, 6.34, 8.79], [-0.87, 3.64, 8.77], [-3.21, 4.38, 10.06], [0.84, 7.07, 10.21], [-1.56, 2.42, 11.33], [-0.8, 5.15, 11.35], [-2.45, 4.13, 11.91], [0.01, 6.82, 11.95], [0.8, 8.5, 12.51], [1.59, 5.85, 12.53], [-0.79, 1.19, 13.7], [-1.65, 3.89, 13.77], [-4.03, 4.62, 14.95], [1.64, 7.35, 14.96], [0.0, 6.34, 15.54], [-2.44, 3.65, 15.54], [-1.64, 5.33, 16.12], [-0.85, 2.68, 16.13], [1.65, 8.79, 17.31], [0.79, 6.11, 17.37], [3.3, 6.83, 18.55], [-0.8, 4.18, 18.57], [-2.44, 3.17, 19.12], [-0.0, 5.86, 19.12], [0.83, 7.52, 19.74], [-3.32, 4.86, 19.77], [4.07, 5.6, 20.9], [-1.65, 2.94, 21.08], [0.93, 8.92, 22.35], [1.71, 6.26, 22.28], [-0.01, 5.31, 22.56], [2.54, 7.94, 22.84], [-1.5, 4.24, 23.44], [-0.73, 1.58, 23.39], [1.83, 7.47, 24.64], [2.88, 7.11, 38.29], [-0.6, 8.81, 37.57], [-2.84, 4.11, 37.25], [-0.15, 4.84, 37.25], [-3.43, 6.66, 36.41], [1.18, 7.26, 36.14], [-1.1, 2.56, 35.85], [0.44, 9.65, 35.19], [-1.77, 4.99, 34.94], [2.79, 5.57, 34.68], [-0.45, 7.38, 33.85], [2.21, 8.14, 33.73], [-0.02, 3.44, 33.5], [-3.52, 5.29, 32.83], [2.46, 6.95, 31.17], [-1.12, 8.76, 30.56], [-3.33, 4.09, 30.24], [-0.66, 4.86, 30.17], [0.98, 1.28, 29.32], [0.65, 7.25, 29.08], [-1.54, 2.59, 28.79], [-0.08, 9.65, 28.18], [-2.29, 5.02, 27.84], [2.31, 5.58, 27.61], [-0.95, 7.38, 26.81], [1.74, 8.16, 26.72], [-0.47, 3.49, 26.49], [-4.07, 5.19, 25.78]], "relaxed_positions_A": [[3.17, 4.91, 6.51], [-4.01, 5.69, 7.68], [1.58, 3.0, 7.66], [0.08, 1.94, 8.42], [2.44, 4.66, 8.24], [-1.6, 6.34, 8.79], [-0.87, 9.02, 8.77], [1.68, 4.38, 10.06], [0.84, 1.69, 10.21], [-1.56, 7.8, 11.33], [4.09, 5.15, 11.35], [2.43, 4.13, 11.91], [0.01, 1.43, 11.95], [0.8, 3.12, 12.51], [-3.3, 5.85, 12.53], [-0.79, 6.57, 13.7], [3.23, 3.89, 13.77], [0.85, 4.62, 14.95], [1.64, 1.96, 14.96], [0.0, 0.95, 15.54], [2.44, 3.65, 15.54], [3.24, 5.33, 16.12], [-0.85, 8.06, 16.13], [1.65, 3.4, 17.31], [-4.09, 6.11, 17.37], [-1.59, 6.83, 18.55], [-0.8, 9.56, 18.57], [2.45, 3.17, 19.15], [-0.0, 0.47, 19.14], [0.8, 2.15, 19.72], [1.56, 4.88, 19.73], [-0.86, 5.62, 20.85], [-1.63, 8.28, 20.96], [0.88, 3.68, 22.22], [-3.23, 6.37, 22.21], [0.05, 10.72, 22.78], [-2.42, 8.07, 22.76], [3.29, 4.34, 23.37], [-0.87, 7.02, 23.35], [1.71, 2.55, 24.5], [-1.72, 4.91, 6.51], [0.87, 5.69, 7.68], [1.58, 8.38, 7.66], [0.08, 7.33, 8.42], [-2.44, 4.66, 8.24], [3.28, 6.34, 8.79], [-0.87, 3.64, 8.77], [-3.21, 4.38, 10.06], [0.84, 7.07, 10.21], [-1.56, 2.42, 11.33], [-0.8, 5.15, 11.35], [-2.45, 4.13, 11.91], [0.01, 6.82, 11.95], [0.8, 8.5, 12.51], [1.59, 5.85, 12.53], [-0.79, 1.19, 13.7], [-1.65, 3.89, 13.77], [-4.03, 4.62, 14.95], [1.64, 7.35, 14.96], [0.0, 6.34, 15.54], [-2.44, 3.65, 15.54], [-1.64, 5.33, 16.12], [-0.85, 2.68, 16.13], [1.65, 8.79, 17.31], [0.79, 6.11, 17.37], [3.3, 6.83, 18.55], [-0.8, 4.18, 18.57], [-2.44, 3.16, 19.15], [-0.01, 5.86, 19.12], [0.8, 7.53, 19.71], [-3.31, 4.88, 19.73], [4.13, 5.61, 20.93], [-1.67, 2.97, 21.01], [0.85, 8.98, 22.25], [1.6, 6.3, 22.21], [-0.09, 5.36, 22.62], [2.44, 7.98, 22.79], [-1.57, 4.29, 23.38], [-0.86, 1.62, 23.37], [1.65, 7.47, 24.54], [2.73, 7.14, 38.2], [-0.74, 8.84, 37.48], [-2.99, 4.14, 37.16], [-0.3, 4.87, 37.16], [-3.58, 6.69, 36.32], [1.03, 7.29, 36.05], [-1.24, 2.59, 35.76], [0.3, 9.68, 35.1], [-1.92, 5.02, 34.85], [2.65, 5.6, 34.59], [-0.6, 7.41, 33.76], [2.06, 8.17, 33.65], [-0.17, 3.47, 33.41], [-3.67, 5.32, 32.74], [2.31, 6.98, 31.08], [-1.16, 8.8, 30.37], [-3.39, 4.11, 30.16], [-0.71, 4.84, 30.05], [0.88, 1.28, 29.21], [0.6, 7.28, 28.93], [-1.65, 2.59, 28.72], [-0.1, 9.71, 28.03], [-2.33, 5.03, 27.81], [2.24, 5.63, 27.45], [-1.02, 7.42, 26.7], [1.66, 8.19, 26.57], [-0.56, 3.47, 26.41], [-4.06, 5.24, 25.63]], "largest_force_eV_per_A": 0.199}, "notes_on_the_results": {"warnings": ["ZnPtF₆'s bare levels, and so the dipole, are those of its partly filled plane, and may be far from a real surface's. So may the line-up, where the crystals hardly bond."]}, "run_times": ["structure search with the learned potential PET-MAD and D3 (108 atoms): 377 s on 16 vCPUs (AMD EPYC).", "r²SCAN+rVV10 potentials and edges of a bulk crystal in our DFT code (8 atoms): 7 s on 16 vCPUs (AMD EPYC).", "HSE06 band edges of a bulk crystal in our DFT code (8 atoms): 16 s on 16 vCPUs (Intel Xeon).", "r²SCAN+rVV10 relaxation of a slab in our DFT code, 3 runs (28 to 108 atoms): 45 to 387 s each on 16 vCPUs (Intel Xeon).", "r²SCAN+rVV10 single point of a slab in our DFT code, 3 runs (28 to 108 atoms): 80 to 451 s each on 16 vCPUs (Intel Xeon)."]}